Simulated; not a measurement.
{"subject": "Segregation of Hf to the Σ3 (110) twist boundary of Mo (bcc)", "series": ["Guests at the Σ3 (110) twist boundary of Mo (bcc), in which the guest changes", "Hf at the grain boundaries of Mo (bcc), in which the boundary changes", "Hf at the Σ3 (110) twist boundary of bcc metals, in which the host changes"], "method": "Plane-wave PAW r²SCAN, at a cutoff of 450 eV, with no spin–orbit coupling, zero-point energy or entropy. The periodic cell has 156 sites and one guest for every 0.84 nm² of the boundary, 9.5 Å from its images. Its size is fixed, and its second boundary, whose atoms are held, is 15.6 Å away. The learned potential PET-MAD proposed forms at the boundary from 27 starts. r²SCAN relaxed 10 of those forms, mostly the likeliest to be lowest. The perfect crystal, in a cell of 128 sites, was searched likewise. The starts had the guest both on sites and in holes, and an atom that it replaces goes to the perfect crystal. The boundary has more symmetry than the whole cell, so some of the forms that were relaxed may be near copies. Only the lowest of any that match is listed. A guest beside a vacancy wasn't tried, and a large one may lie lower there. Relaxations ran to 0.015 eV/Å, looser than the program's default, on 4 k-points with a Gaussian smearing of 0.25 eV. Each energy is a single point on 23 k-points, at a smearing of 0.15 eV, with a search for lower electronic states, extrapolated to no smearing. In those the program solves a few k-points and interpolates to the rest, which isn't its default, and the search's trials take a coarser mesh. The other cells' meshes are about as dense. The other methods are such single points on r²SCAN's lowest structures, scaled to their own volume of Mo: PBEsol (300 eV, lengths × 0.9932) and RPBE (300 eV, lengths × 1.008). Neighbours are an element's atoms up to 1.25 times as far as its nearest. A segregation energy is a form's energy less that of the guest's lowest form in the perfect crystal, so a negative one means that the boundary binds it. Whether the guest would dissolve or precipitate isn't tested.", "known_errors": "In our tests on 14 cases in metals, twice the area moved the lowest segregation energy by 0.04 eV on average (6% of the mean size, and at most 0.20 eV), and the change in the work of separation by 0.05 eV on average (5% of the mean size, and at most 0.39 eV). Harder searches on other potentials found a form over 0.05 eV lower, in the bulk or at the boundary, in none of 40 random cases, and on the faces in 1 of 40.", "lab_check": "This sort missed its lab check, of segregation energies in metals. Differences between guests' enthalpies in one metal were off by 0.43 eV, or 139% of their measured size. The median of three of our higher-energy boundaries stood for a polycrystal. Ours is the lowest site's energy at 0 K, while a measurement is made hot, and averages over many sites.", "clean_boundary": {"method": "r²SCAN", "crystal": "bcc", "sigma": 3, "disorientation_deg": 60.0, "energy_J_m2": 0.673, "excess_volume_A": 0.07, "work_of_separation_J_m2": 5.39, "roomiest_hole_radius_A": 1.93, "roomiest_hole_radius_in_the_bulk_A": 1.76, "repeat_in_coincidence_cells": 1, "found_by": "A search of 2,604 trials on interatomic potentials, ranked by the learned PET-MAD, varied the grains' slide, the boundary's number of atoms and its repeat, at the crystal's composition. r²SCAN relaxed the lowest candidates, and this is the lowest of those that ended soundly, or the simplest that ties with it."}, "in_the_perfect_crystal": [{"form": "in place of Mo", "r²SCAN": {"site_without_the_guest": {"neighbours": "14 Mo at a mean 2.91 Å", "Voronoi_volume_A3": 15.6}, "guest_to_neighbours_A": {"Mo": [2.78, 2.78, 2.78, 2.78, 2.78, 2.78, 2.78, 2.78, 3.16, 3.16, 3.16, 3.16, 3.16, 3.16]}, "guest_Voronoi_volume_A3": 16.3, "largest_move_of_the_host_A": 0.05, "guest_Bader_charge_e": 1.18}}], "at_the_boundary": [{"form": "in place of Mo, 1.1 Å from the plane (the roomiest site)", "r²SCAN": {"site_without_the_guest": {"neighbours": "14 Mo at a mean 2.93 Å", "Voronoi_volume_A3": 16.1}, "guest_to_neighbours_A": {"Mo": [2.79, 2.79, 2.8, 2.8, 2.81, 2.81, 2.82, 2.83, 3.14, 3.17, 3.17, 3.18, 3.2, 3.22]}, "guest_Voronoi_volume_A3": 16.9, "largest_move_of_the_host_A": 0.06, "guest_Bader_charge_e": 1.19, "segregation_energy_eV": 0.04}}, {"form": "in place of Mo, 3.4 Å from the plane (the tightest site)", "r²SCAN": {"site_without_the_guest": {"neighbours": "14 Mo at a mean 2.91 Å", "Voronoi_volume_A3": 15.6}, "guest_to_neighbours_A": {"Mo": [2.76, 2.77, 2.77, 2.77, 2.78, 2.78, 2.79, 2.82, 3.15, 3.15, 3.16, 3.16, 3.17, 3.17]}, "guest_Voronoi_volume_A3": 16.3, "largest_move_of_the_host_A": 0.07, "guest_Bader_charge_e": 1.18, "segregation_energy_eV": 0.1}}, {"form": "in place of Mo, 1.2 Å from the plane", "r²SCAN": {"site_without_the_guest": {"neighbours": "13 Mo at a mean 2.89 Å", "Voronoi_volume_A3": 15.8}, "guest_to_neighbours_A": {"Mo": [2.74, 2.76, 2.76, 2.77, 2.82, 2.82, 2.82, 2.89, 3.09, 3.1, 3.14, 3.19, 3.2]}, "guest_Voronoi_volume_A3": 16.8, "largest_move_of_the_host_A": 0.15, "guest_Bader_charge_e": 1.17, "segregation_energy_eV": 0.14}}], "lowest_form": {"segregation_energy_eV": {"r²SCAN": 0.04, "PBEsol": 0.06, "RPBE": 0.04}, "agreement": "In PBEsol the guest prefers the bulk. In r²SCAN and RPBE the value is within 0.05 eV of zero. They span 0.02 eV, or 33% of the largest."}, "cohesion": {"method": "The cell is parted at the weakest cut that was found for the clean boundary (others may be as weak) by 13 Å of vacuum, with a dipole correction, and relaxed. The change in the work of separation is the guest's energy on the faces less that in its lowest form at the boundary (Rice and Wang's measure), so a positive one strengthens it and a negative one embrittles it. This is ideal brittle parting, with no plasticity, and it matters only as far as the guest gathers there. r²SCAN relaxed 2 of the potential's forms on the faces.", "lab_check": "This sort passed its lab check, of the sign of a guest's effect on cohesion in metals. Most of those measurements are loose, and the size of the change is unchecked.", "with_the_guest_in_its_lowest_form_on_or_just_under_either_face": {"form": "in place of Mo, 0.3 Å beyond the outermost plane of a face", "r²SCAN": {"site_without_the_guest": {"neighbours": "10 Mo at a mean 2.87 Å"}, "guest_off_that_site_A": 0.31, "guest_to_neighbours_A": {"Mo": [2.82, 2.82, 2.83, 2.83, 2.9, 2.9, 3.16, 3.16, 3.25, 3.25]}, "largest_move_of_the_host_A": 0.09, "guest_Bader_charge_e": 1.04, "change_in_work_function_eV": -0.05, "segregation_energy_eV": -0.68}, "change_in_work_of_separation_eV_per_guest": {"r²SCAN": -0.72, "PBEsol": -0.77, "RPBE": -0.69}, "at_this_coverage": {"r²SCAN": {"J_m2": -0.14, "percent_of_the_clean_work": -2.5}}, "agreement": "The methods agree on the sign. In r²SCAN, PBEsol and RPBE it lowers the work of separation of the boundary. They span 0.08 eV, or 10% of the largest."}, "with_the_guest_left_where_that_cut_finds_it": "the same form"}, "structure": {"about": "The lowest form at the boundary, relaxed in r²SCAN, in Å, from the guest outwards. The boundary is normal to z.", "cell": [[7.718, 5.457, 0.0], [-7.718, 5.457, 0.0], [-1.294, -1.03, 29.101]], "atoms": "Hf 0.00 0.00 0.00; Mo -2.63 -0.92 -0.09; Mo 0.00 -2.79 -0.02; Mo 0.00 2.80 -0.02; Mo 1.30 0.88 2.32; Mo 2.63 0.97 -0.09; Mo 1.30 -0.90 -2.32; Mo -1.30 0.94 -2.32; Mo -1.30 -0.99 2.32; Mo 2.59 -1.78 -0.09; Mo -1.28 1.76 2.30; Mo -2.58 1.84 -0.08; Mo -1.29 -1.80 -2.29; Mo 1.29 1.84 -2.29; Mo 1.28 -1.87 2.29; Mo 1.28 3.60 2.28; Mo -3.87 -0.03 2.22; Mo 3.87 -0.04 2.22; Mo 1.28 -3.63 -2.29; Mo -3.86 0.02 -2.30; Mo 3.86 0.02 -2.30; Mo 0.00 -0.05 4.50; Mo -1.28 3.67 -2.29; Mo 0.00 0.02 -4.52; Mo -1.28 -3.71 2.29; Mo -1.28 4.49 2.29; Mo -3.86 2.69 2.22; Mo 5.13 -0.90 -0.08; Mo -5.13 0.95 -0.09; Mo 0.00 2.68 4.50; Mo -3.86 -2.76 2.22; Mo 3.86 -2.71 -2.30; Mo -2.58 0.87 4.49; Mo 2.58 -0.97 4.49; Mo 0.00 -2.71 -4.52; Mo 3.86 2.75 -2.32; Mo 1.29 4.57 -2.30; Mo -2.57 -0.90 -4.53; Mo 0.01 2.75 -4.52; Mo 2.58 0.94 -4.53; Mo 0.00 -2.78 4.50; Mo -5.13 -1.76 -0.09; Mo 5.13 1.81 -0.08; Mo 0.00 -5.45 -0.02; Mo 2.57 1.77 4.48; Mo -2.57 -1.86 4.48; Mo 2.57 -1.80 -4.51; Mo -2.57 1.84 -4.51; Mo -2.58 3.59 4.49; Mo 2.57 3.66 -4.52; Mo 5.14 0.86 4.48; Mo 1.29 0.86 6.71; Mo -6.44 0.86 2.29; Mo 6.43 0.93 -2.30; Mo -5.14 -0.96 4.49; Mo -1.29 -0.96 6.70; Mo 5.15 -0.90 -4.52; Mo -5.14 0.93 -4.52; Mo 1.29 -0.89 -6.75; Mo -1.28 0.93 -6.75; Mo -5.14 1.77 4.49; Mo -1.29 1.77 6.71; Mo 1.29 -1.87 6.71; Mo 5.15 1.84 -4.52; Mo -1.28 -1.80 -6.75; Mo 1.29 1.84 -6.75; Mo 1.29 3.59 6.70; Mo 3.86 -0.05 6.70; Mo -3.86 -0.05 6.70; Mo -1.29 -3.69 6.70; Mo 1.29 -3.62 -6.74; Mo -3.86 0.02 -6.74; Mo 3.86 0.02 -6.74; Mo -1.28 3.65 -6.74; Mo -1.29 4.50 6.71; Mo -3.86 2.68 6.70; Mo -3.86 -2.78 6.70; Mo -3.86 2.75 -6.75; Mo 3.86 2.75 -6.75; Mo 1.29 4.57 -6.75; Mo -7.72 -0.05 4.49; Mo 0.00 -0.05 8.93; Mo 7.72 0.02 -4.51; Mo 0.00 0.02 -8.98; Mo 0.00 2.68 8.93; Mo -6.43 0.86 6.71; Mo -2.58 0.86 8.93; Mo 2.57 -0.96 8.94; Mo 0.00 -2.77 8.93; Mo 6.44 0.93 -6.75; Mo -2.57 -0.89 -8.97; Mo 0.00 -2.71 -8.98; Mo 2.57 0.93 -8.97; Mo 0.00 2.75 -8.98; Mo 2.57 1.77 8.94; Mo -2.58 -1.87 8.93; Mo 2.57 -1.80 -8.97; Mo -2.57 1.83 -8.97; Mo -2.58 3.59 8.93; Mo 2.58 3.66 -8.97; Mo 5.14 0.86 8.93; Mo -5.15 -0.96 8.94; Mo -5.14 0.93 -8.98; Mo 5.15 -0.89 -8.98; Mo -5.15 1.77 8.94; Mo 5.15 1.83 -8.97; Mo 0.00 5.47 -8.98; Mo -1.29 -0.96 11.14; Mo 1.29 0.86 11.15; Mo 1.29 -0.90 -11.20; Mo -1.28 0.93 -11.20; Mo -1.29 1.77 11.14; Mo 1.29 -1.87 11.15; Mo -1.28 -1.80 -11.20; Mo 1.29 1.83 -11.20; Mo 1.29 3.59 11.15; Mo 3.86 -0.04 11.15; Mo -3.86 -0.05 11.15; Mo -7.72 -0.05 8.93; Mo -1.29 -3.68 11.14; Mo -3.85 0.02 -11.18; Mo 3.86 0.01 -11.18; Mo 1.29 -3.62 -11.20; Mo -1.28 3.66 -11.20; Mo -1.29 4.50 11.14; Mo 3.86 -2.77 11.15; Mo -3.86 -2.77 11.15; Mo -3.85 2.74 -11.19; Mo 3.86 2.74 -11.19; Mo 1.29 4.56 -11.20; Mo -6.43 0.86 11.15; Mo 6.44 0.93 -11.20; Mo -0.01 -0.03 13.34; Mo 0.00 0.03 -13.46; Mo -0.01 2.70 13.34; Mo -2.57 0.86 13.35; Mo -0.01 -2.76 13.34; Mo -2.58 -0.91 -13.39; Mo 2.59 0.94 -13.39; Mo 2.57 -0.97 13.41; Mo -2.57 -1.87 13.35; Mo 0.00 -2.70 -13.46; Mo 0.00 2.76 -13.46; Mo -2.58 1.82 -13.39; Mo 2.59 -1.79 -13.39; Mo 2.57 1.76 13.41; Mo -2.57 3.59 13.35; Mo 2.59 3.67 -13.39; Mo 5.15 0.86 13.35; Mo 5.14 -0.91 -13.39; Mo -5.13 0.94 -13.39; Mo -5.15 -0.97 13.41; Mo -0.01 -5.49 13.34; Mo 5.14 1.82 -13.39; Mo -5.15 1.76 13.41; Mo 0.00 5.49 -13.46"}, "run_times": ["relaxations with the learned potential PET-MAD, which propose the guest's sites, 3 runs (128 to 156 atoms): 84 to 219 s each on 16 vCPUs (AMD EPYC).", "r²SCAN relaxation, 16 runs (128 to 156 atoms): 177 to 1,507 s each on 8 vCPUs (AMD EPYC, AMD EPYC 9755, Intel Xeon).", "r²SCAN single point, with a search for lower electronic states, in the DFT code, 2 runs (128 to 156 atoms): 340 to 2,015 s each on 16 vCPUs (AMD EPYC).", "r²SCAN single point, with a search for lower electronic states, in the DFT code, 9 runs (128 to 156 atoms): 34 to 102 s each on one H100.", "PBEsol stresses of the perfect crystal, for its lattice, in the DFT code (1 atoms): 5 s on 16 vCPUs (AMD EPYC).", "PBEsol single point, with a search for lower electronic states, in the DFT code, 3 runs (128 to 156 atoms): 22 to 40 s each on one H100.", "PBEsol single point, with a search for lower electronic states, in the DFT code (128 atoms): 144 s on 16 vCPUs (AMD EPYC).", "RPBE stresses of the perfect crystal, for its lattice, in the DFT code (1 atoms): 4 s on 16 vCPUs (AMD EPYC).", "RPBE single point, with a search for lower electronic states, in the DFT code, 3 runs (128 to 156 atoms): 16 to 40 s each on one H100.", "RPBE single point, with a search for lower electronic states, in the DFT code (128 atoms): 100 s on 16 vCPUs (AMD EPYC).", "PBEsol single point, with a search for lower electronic states, in the DFT code, 2 runs (156 atoms): 25 to 29 s each on one H200.", "RPBE single point, with a search for lower electronic states, in the DFT code, 2 runs (156 atoms): 22 to 30 s each on one H200.", "r²SCAN relaxation (156 atoms): 14 s on one H200.", "r²SCAN relaxation, 2 runs (156 atoms): 19 to 21 s each on one H100.", "r²SCAN relaxation (156 atoms): 828 s on 16 vCPUs (Intel Xeon).", "r²SCAN single point, with a search for lower electronic states, in the DFT code (156 atoms): 82 s on one H200."]}